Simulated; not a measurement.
{"property": "binding of a point defect to a dislocation", "host": "Ta", "host_structure": "bcc", "dislocation": "⟨100⟩ edge dislocation", "burgers_vector": "⟨100⟩, 3.28 Å long", "line": "⟨011⟩", "glide_plane": "{011}", "defect": "interstitial O", "series": ["Interstitials at the ⟨100⟩ edge dislocation in Ta, by defect", "Interstitial O at the dislocations of Ta, by dislocation", "Interstitial O at the ⟨100⟩ edge dislocation in bcc elements, by host"], "definition": "The defect's energy in the perfect crystal less that at its best place found at the core, each over the same cell without it, so that a positive value means attraction. The defect is defined by the atoms added and removed, and may take any shape.", "cell": "A periodic cell of 408 atoms, 9.3 Å long along the line, has two straight dislocations of opposite sign. Each lies 19 Å from the nearest other, and the cell was strained to cancel its mean normal stresses across the line, which leaves shear stresses of up to 0.1 GPa. One dislocation takes the defect.", "method": "Plane-wave PAW DFT in our DFT code, at 0 K, with no vibrations or spin–orbit coupling. Every run has a cutoff of 330 eV (the middle of its fade, and below the program's default for many elements), with our DFT code's larger frozen core for Ta, and Gaussian smearing of 0.25 eV. PBEsol relaxed the structures, at its own lattice. The values in r²SCAN and RPBE are single points on those, scaled to each one's own volume. Each supercell's energy follows our DFT code's search for lower electronic states, magnetic ones included. The reference is a perfect supercell of 252 atoms with the same length along the line. Forces are under 0.02 eV/Å, with the atoms over 11 Å across the line from the defect held, on a 1×1×2 k-mesh that is shifted by a quarter step. Half-shifted meshes of 2×2×7 and 3×3×7 in the two cells, run from the same moments with no new search, change PBEsol's binding by +0.02 eV, which is added to each method's value. They also decide between places within 0.08 eV.", "search": "At the core the learned potential PET-MAD made 88 relaxations, from unlike hollows and other places and from random leaps. DFT relaxed 2 structures: the lowest of those. The perfect crystal was searched likewise, with 1 in DFT.", "known_errors": "This kind of calculation narrowly missed its check against measurements. r²SCAN gave 9 of 13 bindings within a factor of 1.5 (median error 18%), while H in Al, N in Fe, O in Ta and Ag in Al were 36 to 70% too weak. Differences between like cases had 13 of 16 signs right, but a median error of 53%, where 50% was allowed. That covers only the hosts Al, Fe, Ni, Cu, Ag, Ta and W. In a test with embedded-atom potentials, this cell bound a vacancy 25% more strongly in W and 1% more strongly in Fe than a cell over twice as wide. In 5 DFT repeats, a line at least half as long again changed the binding by 0.015 eV (3%) on average. In 11 random cases, a search twice as wide and from another seed changed none by over 0.03 eV (3%). On nine bindings in Al, Cu, Mo and W, eight of them in smaller cells, r²SCAN in VASP differed by 0.012 eV (2%) on average, and by at most 0.035 eV (9%). On 27 in Al, Nb and Ta it differed by 0.029 eV (4%) on average, and most for Fe, whose moments differed too: by 0.12 eV (14%) in Ta, and by 0.23 eV in Nb, where our DFT code found no binding. In 58 tests of r²SCAN, PBEsol and RPBE on small cells, these settings gave forces within 0.5% of those at 600 eV with the default cores.", "binding_energy_eV": {"PBEsol": 0.8, "r²SCAN": 0.72, "RPBE": 0.84}, "agreement": "All find attraction. They span 0.12 eV, or 15% of their mean size.", "by_place": {"about": "PBEsol's binding at each unlike place that it relaxed, on the relaxations' mesh, plus the finer meshes' change of the best place's binding. So the other rows can be 0.1 eV off.", "columns": ["x from the core's middle (Å)", "y", "the clean site's volume (% over the crystal's)", "nearest atoms", "binding (eV)"], "rows": [[-0.4, 2.3, 11.1, "4 Ta at 2.03–2.06 Å", 0.8], [2.5, 1.6, 7.2, "6 Ta at 2.18–2.27 Å", 0.42]]}, "structures_in_PBEsol": {"about": "Of the main states. Atoms are given in Å from the guest, with z along the line, and at the core y normal to {011}. The crystal's nearest neighbours are 2.84 Å apart. An interstitial's clean site is the six nearest atoms of the clean cell. A Löwdin charge depends on its basis, and suits only a comparison of the two places.", "clean_core": {"atoms_unlike_the_crystal's_by_common_neighbour_analysis_in_4.64_ang_of_line": {"other": 10}}, "at_the_core": {"ang_from_the_core's_middle": 2.3, "side": "away from the extra half-plane (stretched)", "clean_site's_Voronoi_volume_percent_over_the_crystal's": 11.1, "nearest_atoms": "4 Ta at 2.03–2.06 Å", "host_atoms_that_moved_over_0.3_bonds": 0, "Lowdin_charge_e": -0.48, "moment_added_to_the_cell_muB": 0.0, "atoms": ["O 0.00 0.00 0.00", "Ta -1.50 -0.61 1.22", "Ta 1.46 -0.72 -1.22", "Ta 1.03 1.34 1.17", "Ta -0.98 1.36 -1.19", "Ta -0.64 -3.23 1.15", "Ta 2.89 1.56 -1.18", "Ta 3.27 -0.59 1.18", "Ta -3.29 -0.48 -1.18", "Ta -2.92 1.66 1.17", "Ta 0.75 -3.35 -1.15", "Ta -2.08 -2.94 -1.17", "Ta -0.86 1.33 3.45", "Ta -1.42 -0.60 -3.49", "Ta 0.92 1.31 -3.46", "Ta 1.31 -0.73 3.52", "Ta -0.82 3.60 1.15", "Ta 0.87 3.59 -1.16", "Ta 2.18 -3.08 1.16"]}, "in_the_perfect_crystal": {"nearest_atoms": "6 Ta at 2.02–2.26 Å", "host_atoms_that_moved_over_0.3_bonds": 0, "Lowdin_charge_e": -0.49, "moment_added_to_the_cell_muB": 0.0, "atoms": ["O 0.00 0.00 0.00", "Ta 0.00 1.43 -1.43", "Ta 0.00 -1.43 1.43", "Ta -1.60 1.13 1.12", "Ta 1.60 -1.13 -1.12", "Ta -1.60 -1.14 -1.12", "Ta 1.60 1.14 1.12", "Ta 0.00 -1.15 -3.46", "Ta 0.00 1.15 3.46", "Ta 0.00 -3.50 -1.11", "Ta 0.00 3.50 1.12", "Ta -3.28 -1.18 1.18", "Ta 3.28 1.18 -1.18", "Ta -3.28 1.18 -1.18", "Ta 3.28 -1.18 1.18", "Ta 1.68 1.18 -3.55", "Ta -1.68 -1.18 3.55", "Ta -1.68 1.19 -3.56", "Ta 1.68 -1.19 3.56", "Ta -1.68 -3.56 1.20", "Ta 1.68 3.56 -1.20", "Ta -1.68 3.56 -1.20", "Ta 1.68 -3.56 1.21"]}}, "run_times": ["PBEsol relaxation of the host alone in the dipole's cell, with a search for lower electronic states, in our DFT code (408 atoms): 94 s on one H100.", "a search of a defect's sites and shapes, with the learned potential PET-MAD, 2 runs (252 to 408 atoms): 214 to 350 s each on 16 vCPUs (AMD EPYC).", "PBEsol relaxation of the defect in the dipole's cell, with a search for lower electronic states, in our DFT code, 2 runs (409 atoms): 82 to 85 s each on one H100.", "PBEsol single point of the host alone in the dipole's cell, on a finer mesh, in our DFT code (408 atoms): 31 s on one H100.", "PBEsol single point of the defect in the dipole's cell, on a finer mesh, in our DFT code (409 atoms): 31 s on one H100.", "r²SCAN single point of the defect in the dipole's cell, with a search for lower electronic states, in our DFT code (409 atoms): 127 s on one H100.", "r²SCAN single point of the host alone in the dipole's cell, with a search for lower electronic states, in our DFT code (408 atoms): 131 s on one H100.", "RPBE single point of the defect in the dipole's cell, with a search for lower electronic states, in our DFT code (409 atoms): 66 s on one H100.", "RPBE single point of the host alone in the dipole's cell, with a search for lower electronic states, in our DFT code (408 atoms): 87 s on one H100.", "PBEsol relaxation of the host alone in the perfect supercell, with a search for lower electronic states, in our DFT code (252 atoms): 33 s on one H100.", "PBEsol relaxation of the defect in the perfect supercell, with a search for lower electronic states, in our DFT code (253 atoms): 35 s on one H100.", "PBEsol single point of the host alone in the perfect supercell, on a finer mesh, in our DFT code (252 atoms): 27 s on one H100.", "PBEsol single point of the defect in the perfect supercell, on a finer mesh, in our DFT code (253 atoms): 25 s on one H100.", "r²SCAN single point of the defect in the perfect supercell, with a search for lower electronic states, in our DFT code (253 atoms): 54 s on one H100.", "r²SCAN single point of the host alone in the perfect supercell, with a search for lower electronic states, in our DFT code (252 atoms): 57 s on one H100.", "RPBE single point of the defect in the perfect supercell, with a search for lower electronic states, in our DFT code (253 atoms): 31 s on one H100.", "RPBE single point of the host alone in the perfect supercell, with a search for lower electronic states, in our DFT code (252 atoms): 38 s on one H100."]}